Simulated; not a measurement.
{"material": "amorphous Si₆₅La₂₆Ta₉ oxide", "family": "silicate, aluminate and oxynitride glasses", "design": {"Al": 0, "Mg": 0, "Sr": 0, "La": 26, "Y": 0, "Sc": 0, "Ta": 9, "Ti": 0, "nitrogen": 0}, "nominal_atomic_percent": {"Si": 22.3, "La": 8.92, "Ta": 3.09, "O": 65.69}, "method": "One small cell of this glass, which a learned potential quenched from the melt. r²SCAN in the DFT code relaxed the atoms without spin, in a cell whose volume the potential had set, and HSE06 was run on the result. A gap lies between a cell's highest filled and lowest empty levels at Γ, so tail and defect states count. The formation energy is from the elements' crystals and O₂ and N₂ molecules, with no correction. The quench is many orders of magnitude faster than any real melt's, and the glass has no hydrogen or pores, so a deposited film may be denser or lighter. This composition may crystallise or unmix when it is really melted.", "check_against_measurements": "None of these values has been checked against measurements.", "atoms_in_the_cell": {"La": 8, "O": 53, "Si": 18, "Ta": 2}, "shows_crystalline_order": false, "formation_energy_ev_per_atom": -3.159, "r2scan_gap_ev": 4.525, "hse06_gap_ev": 5.712, "relaxation": {"converged": true, "steps": 8, "energy_change_ev": -0.146, "largest_force_left_ev_per_angstrom": 0.052}, "structure_from_the_learned_potential": {"cubic_cell_side_angstrom": 10.706, "positions_angstrom": {"La": [[0.284, 2.455, 1.934], [1.999, 0.385, 8.393], [7.088, 1.81, 2.429], [6.442, 6.298, 9.286], [2.767, 4.831, 9.233], [2.327, 9.772, 1.836], [5.828, 0.168, 8.608], [3.387, 1.725, 4.594]], "O": [[9.541, 2.453, 8.421], [8.331, 8.779, 4.494], [1.295, 6.607, 7.087], [1.073, 0.704, 3.419], [5.879, 1.341, 0.371], [4.172, 2.882, 6.412], [1.445, 2.757, 9.005], [6.796, 7.063, 5.737], [2.39, 3.42, 3.097], [0.463, 0.291, 0.316], [4.456, 5.915, 2.54], [10.433, 6.507, 0.678], [10.275, 6.948, 4.359], [8.644, 0.285, 9.7], [3.972, 6.82, 9.672], [10.247, 3.415, 0.075], [9.614, 7.954, 6.644], [0.03, 4.873, 8.591], [0.495, 5.231, 2.688], [3.333, 1.155, 1.345], [3.529, 10.094, 4.257], [2.041, 5.989, 4.688], [8.534, 2.908, 5.793], [7.992, 0.753, 7.19], [5.047, 4.416, 8.516], [5.053, 3.127, 2.935], [1.557, 0.881, 5.94], [8.744, 6.985, 9.437], [7.031, 1.072, 4.616], [8.128, 5.147, 4.582], [1.678, 7.616, 2.001], [9.658, 0.754, 5.098], [5.627, 8.75, 9.465], [8.418, 5.655, 7.24], [9.414, 8.982, 0.468], [8.959, 0.724, 1.582], [4.082, 3.444, 0.34], [3.067, 9.419, 10.123], [3.608, 5.456, 6.743], [3.416, 7.956, 5.912], [0.301, 9.347, 4.86], [5.75, 9.252, 5.312], [4.075, 10.351, 6.944], [2.217, 5.21, 0.856], [10.597, 4.367, 5.003], [6.381, 6.413, 0.794], [6.259, 7.765, 3.166], [10.529, 0.001, 7.898], [3.99, 1.373, 9.373], [4.538, 8.244, 1.194], [9.038, 3.109, 3.167], [0.272, 7.807, 9.205], [6.145, 4.644, 6.183]], "Si": [[8.24, 1.319, 5.62], [9.091, 3.841, 4.599], [5.469, 7.071, 1.929], [4.23, 8.318, 10.242], [10.64, 3.348, 9.235], [4.143, 9.405, 5.602], [9.585, 10.614, 0.343], [2.597, 6.576, 6.102], [4.776, 4.265, 6.916], [6.791, 8.238, 4.618], [0.52, 5.668, 4.237], [9.786, 8.305, 5.074], [1.087, 6.221, 1.513], [0.486, 0.268, 4.895], [4.316, 1.781, 0.218], [9.884, 7.654, 10.416], [7.415, 5.604, 5.957], [9.269, 0.862, 8.287]], "Ta": [[3.753, 4.197, 2.116], [10.145, 6.619, 7.896]]}}, "structure_relaxed_by_dft": {"cubic_cell_side_angstrom": 10.706, "positions_angstrom": {"La": [[0.33, 2.462, 1.847], [1.937, 0.345, 8.474], [7.147, 1.809, 2.39], [6.41, 6.33, 9.305], [2.733, 4.836, 9.257], [2.349, 9.757, 1.93], [5.815, 0.196, 8.656], [3.342, 1.747, 4.618]], "O": [[9.552, 2.427, 8.363], [8.327, 8.778, 4.515], [1.306, 6.575, 7.083], [1.086, 0.739, 3.434], [5.845, 1.335, 0.377], [4.171, 2.904, 6.422], [1.419, 2.764, 9.071], [6.813, 7.034, 5.749], [2.435, 3.431, 3.091], [0.452, 0.364, 0.181], [4.445, 5.934, 2.555], [10.432, 6.48, 0.628], [10.268, 6.954, 4.35], [8.596, 0.301, 9.673], [4.009, 6.818, 9.728], [10.127, 3.386, 0.042], [9.662, 7.958, 6.641], [0.008, 4.868, 8.622], [0.495, 5.24, 2.677], [3.301, 1.136, 1.353], [3.558, 10.099, 4.278], [2.045, 6.008, 4.685], [8.53, 2.922, 5.786], [7.963, 0.752, 7.159], [5.015, 4.429, 8.545], [5.082, 3.126, 2.901], [1.554, 0.848, 5.959], [8.761, 7.025, 9.387], [7.041, 1.084, 4.577], [8.122, 5.125, 4.568], [1.655, 7.611, 1.977], [9.66, 0.769, 5.094], [5.615, 8.772, 9.5], [8.456, 5.642, 7.234], [9.501, 9.003, 0.434], [8.987, 0.714, 1.547], [4.048, 3.425, 0.346], [3.036, 9.401, 10.168], [3.635, 5.48, 6.729], [3.388, 7.977, 5.93], [0.297, 9.358, 4.819], [5.758, 9.23, 5.347], [4.081, 10.35, 6.968], [2.19, 5.208, 0.83], [10.603, 4.396, 5.005], [6.385, 6.409, 0.818], [6.263, 7.761, 3.188], [10.482, 10.653, 7.895], [3.964, 1.362, 9.384], [4.546, 8.266, 1.232], [9.094, 3.082, 3.173], [0.319, 7.776, 9.181], [6.181, 4.626, 6.246]], "Si": [[8.234, 1.33, 5.599], [9.114, 3.838, 4.589], [5.46, 7.075, 1.95], [4.218, 8.331, 10.282], [10.598, 3.329, 9.223], [4.148, 9.413, 5.629], [9.596, 10.639, 0.282], [2.603, 6.578, 6.101], [4.777, 4.275, 6.943], [6.795, 8.217, 4.647], [0.53, 5.68, 4.222], [9.795, 8.315, 5.068], [1.076, 6.218, 1.492], [0.484, 0.28, 4.891], [4.28, 1.757, 0.23], [9.911, 7.654, 10.377], [7.447, 5.573, 5.965], [9.243, 0.841, 8.254]], "Ta": [[3.798, 4.192, 2.117], [10.167, 6.599, 7.877]]}}, "run_times": ["a learned potential's quench at 7 K/ps in LAMMPS, 4 melts to a run, 4 runs (399 to 400 atoms): 3,709 to 4,200 s each on 4 vCPUs (AMD EPYC).", "a learned potential's quench of 6 small cells in LAMMPS (82 atoms): 205 s on 4 vCPUs (AMD EPYC).", "r²SCAN relaxation, 6 runs (81 to 82 atoms): 50 to 122 s each on 16 vCPUs (AMD EPYC, Intel Xeon).", "r²SCAN single point, 6 runs (81 to 82 atoms): 7 to 18 s each on 16 vCPUs (AMD EPYC, Intel Xeon).", "HSE06 single point, 6 runs (81 to 82 atoms): 15 to 77 s each on 16 vCPUs (AMD EPYC, Intel Xeon)."]}